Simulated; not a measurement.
{"material": "amorphous La₅₆Si₄₄ oxynitride with 27% N", "family": "silicate, aluminate and oxynitride glasses", "design": {"Al": 0, "Mg": 0, "Sr": 0, "La": 56, "Y": 0, "Sc": 0, "Ta": 0, "Ti": 0, "nitrogen": 27}, "nominal_atomic_percent": {"La": 22.26, "Si": 17.49, "O": 43.98, "N": 16.27}, "method": "One small cell of this glass, which a learned potential quenched from the melt. r²SCAN in the DFT code relaxed the atoms without spin, in a cell whose volume the potential had set, and HSE06 was run on the result. A gap lies between a cell's highest filled and lowest empty levels at Γ, so tail and defect states count. The formation energy is from the elements' crystals and O₂ and N₂ molecules, with no correction. The quench is many orders of magnitude faster than any real melt's, and the glass has no hydrogen or pores, so a deposited film may be denser or lighter. This composition may crystallise, unmix or lose nitrogen when it is really melted.", "check_against_measurements": "None of these values has been checked against measurements.", "atoms_in_the_cell": {"La": 17, "N": 13, "O": 34, "Si": 14}, "shows_crystalline_order": false, "formation_energy_ev_per_atom": -2.838, "r2scan_gap_ev": 3.033, "hse06_gap_ev": 3.897, "relaxation": {"converged": true, "steps": 7, "energy_change_ev": -0.171, "largest_force_left_ev_per_angstrom": 0.038}, "structure_from_the_learned_potential": {"cubic_cell_side_angstrom": 10.502, "positions_angstrom": {"La": [[8.055, 5.009, 1.428], [4.316, 2.68, 0.776], [9.057, 9.736, 7.577], [7.478, 0.524, 0.343], [2.114, 6.402, 0.401], [1.993, 1.967, 8.01], [0.236, 7.118, 4.535], [9.254, 2.986, 6.466], [5.326, 3.991, 5.427], [9.618, 6.046, 8.287], [1.179, 10.318, 0.365], [0.652, 0.15, 4.719], [1.68, 3.659, 3.605], [6.646, 0.729, 3.89], [4.188, 9.579, 8.97], [6.113, 7.861, 6.224], [5.046, 8.656, 2.065]], "N": [[8.225, 8.938, 1.678], [5.576, 6.774, 8.688], [3.315, 8.656, 6.635], [4.218, 7.41, 4.21], [4.587, 1.458, 6.752], [10.072, 3.512, 1.794], [0.708, 2.034, 9.963], [2.103, 5.618, 5.273], [8.268, 7.029, 10.078], [8.537, 6.697, 3.417], [7.012, 1.604, 8.525], [4.231, 10.166, 4.437], [1.58, 6.739, 7.944]], "O": [[6.235, 8.978, 10.065], [3.919, 4.823, 9.97], [9.337, 9.663, 9.915], [6.826, 5.79, 5.563], [0.457, 0.953, 2.41], [10.023, 2.375, 4.256], [9.347, 9.163, 4.206], [3.237, 8.649, 0.461], [1.73, 9.507, 8.607], [8.395, 4.02, 8.561], [4.753, 2.172, 4.087], [7.036, 2.217, 5.892], [1.984, 6.199, 2.806], [9.381, 5.148, 5.446], [2.166, 3.591, 1.275], [0.487, 8.7, 6.454], [10.457, 1.081, 6.848], [5.627, 0.543, 1.685], [3.943, 4.704, 3.615], [6.775, 8.797, 3.908], [0.186, 7.902, 0.68], [8.345, 7.694, 7.109], [3.744, 5.082, 7.332], [0.412, 4.906, 10.231], [6.783, 10.22, 6.629], [6.004, 6.706, 0.966], [2.398, 1.783, 5.188], [1.162, 4.112, 7.274], [5.797, 4.048, 8.237], [7.444, 4.257, 3.625], [1.922, 8.794, 4.157], [3.483, 1.109, 9.852], [8.29, 1.497, 2.365], [6.739, 3.288, 0.128]], "Si": [[9.765, 2.092, 2.631], [8.044, 5.491, 4.51], [8.232, 8.383, 3.255], [3.948, 1.17, 5.157], [7.025, 3.241, 9.005], [4.76, 5.29, 8.667], [6.266, 1.239, 7.032], [9.12, 8.294, 0.401], [0.667, 3.411, 0.445], [3.394, 8.765, 4.909], [2.127, 5.43, 6.965], [3.175, 6.108, 3.989], [6.532, 7.321, 10.028], [1.805, 8.358, 7.394]]}}, "structure_relaxed_by_dft": {"cubic_cell_side_angstrom": 10.502, "positions_angstrom": {"La": [[8.072, 5.015, 1.449], [4.366, 2.645, 0.791], [9.057, 9.775, 7.55], [7.536, 0.505, 0.337], [2.133, 6.372, 0.334], [1.995, 1.991, 8.05], [0.284, 7.142, 4.436], [9.318, 3.047, 6.443], [5.344, 3.992, 5.463], [9.573, 6.082, 8.312], [1.181, 10.267, 0.369], [0.663, 0.157, 4.73], [1.696, 3.652, 3.594], [6.677, 0.73, 3.875], [4.195, 9.581, 8.962], [6.084, 7.893, 6.236], [5.04, 8.631, 2.075]], "N": [[8.23, 8.957, 1.676], [5.506, 6.778, 8.712], [3.285, 8.686, 6.636], [4.242, 7.419, 4.244], [4.585, 1.483, 6.739], [10.124, 3.518, 1.836], [0.653, 2.001, 9.962], [2.107, 5.657, 5.258], [8.203, 6.958, 10.147], [8.526, 6.714, 3.399], [6.941, 1.592, 8.57], [4.285, 10.166, 4.457], [1.573, 6.738, 7.966]], "O": [[6.202, 8.949, 10.08], [3.88, 4.752, 9.923], [9.314, 9.558, 9.872], [6.818, 5.814, 5.56], [0.435, 0.924, 2.389], [10.017, 2.355, 4.259], [9.346, 9.192, 4.197], [3.21, 8.666, 0.452], [1.697, 9.505, 8.608], [8.362, 4.007, 8.501], [4.795, 2.181, 4.08], [7.082, 2.189, 5.92], [2.057, 6.229, 2.778], [9.392, 5.253, 5.479], [2.189, 3.498, 1.26], [0.467, 8.678, 6.438], [10.486, 1.129, 6.831], [5.654, 0.561, 1.665], [3.97, 4.704, 3.626], [6.788, 8.816, 3.938], [0.154, 7.809, 0.667], [8.289, 7.738, 7.194], [3.746, 5.111, 7.289], [0.422, 4.86, 10.219], [6.749, 10.201, 6.682], [5.932, 6.687, 0.989], [2.428, 1.787, 5.129], [1.16, 4.125, 7.246], [5.779, 4.047, 8.21], [7.525, 4.243, 3.684], [1.952, 8.832, 4.13], [3.472, 1.122, 9.897], [8.293, 1.52, 2.352], [6.762, 3.344, 0.114]], "Si": [[9.774, 2.08, 2.637], [8.055, 5.533, 4.53], [8.227, 8.404, 3.257], [3.97, 1.178, 5.145], [7.002, 3.248, 8.989], [4.734, 5.275, 8.648], [6.254, 1.238, 7.05], [9.093, 8.238, 0.406], [0.665, 3.38, 0.445], [3.411, 8.783, 4.915], [2.119, 5.453, 6.951], [3.213, 6.117, 3.992], [6.472, 7.29, 10.051], [1.781, 8.361, 7.393]]}}, "run_times": ["a learned potential's quench at 7 K/ps in LAMMPS, 4 melts to a run, 4 runs (400 atoms): 4,468 to 5,013 s each on 4 vCPUs (AMD EPYC).", "a learned potential's quench of 6 small cells in LAMMPS (78 atoms): 268 s on 4 vCPUs (AMD EPYC).", "r²SCAN relaxation, 6 runs (78 to 83 atoms): 42 to 89 s each on 16 vCPUs (AMD EPYC, Intel Xeon).", "r²SCAN single point, 6 runs (78 to 83 atoms): 6 to 15 s each on 16 vCPUs (AMD EPYC, Intel Xeon).", "HSE06 single point, 6 runs (78 to 83 atoms): 21 to 27 s each on 16 vCPUs (AMD EPYC)."]}